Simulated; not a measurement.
{"formula": "RbInI3", "space_group": "P-1", "property": "Bader charges", "method": {"name": "r²SCAN+rVV10, with Bader's analysis of the density", "program": "our DFT code", "known_error": "In our tests on over 100 crystals, our DFT code's and VASP's mean charges of an element differed by 0.01 e in the median, and by about 0.3 e at most, in perchlorates, where our DFT code's match a calculation with all the electrons."}, "notes": ["A Bader charge is not an oxidation state: in a salt it's usually smaller, and in an alloy it also counts how the atoms share the space.", "Our own script averages the atoms' charges, and gives any maximum of the density on a bond between two like atoms of a non-metal or metalloid to those atoms.", "The values leave out spin–orbit coupling.", "The remaining notes are on the crystal's structure and ground state.", "The gap of a halide in r²SCAN+rVV10 is typically 25 to 35% too narrow, by our tests.", "With spin–orbit coupling a gap in r²SCAN+rVV10 is usually too narrow, so it needn't be nearer the real one than the gap without."], "caution": "The crystal's structure or ground state is in some doubt; see the notes after the results.", "structure": {"cell": {"a": 7.399, "b": 8.289, "c": 9.186, "alpha": 104.46, "beta": 97.33, "gamma": 118.83}, "sites": [["Rb", "2i", 0.1332, 0.2751, 0.3189], ["In", "2i", 0.328, 0.4012, 0.8653], ["I", "2i", 0.0793, 0.8045, 0.1007], ["I", "2i", 0.3275, 0.6555, 0.7129], ["I", "2i", 0.3564, 0.1377, 0.6255]], "relaxed_in": "r²SCAN+rVV10", "starting_structure": "a guess, made by putting other elements into another crystal's structure, and relaxing or resizing it with learned potentials"}, "values": {"mean_charges_e": {"Rb": 0.84, "In": 0.81, "I": -0.55}, "mean_basin_volumes_Å3": {"Rb": 30.5, "In": 26.1, "I": 54.9}}, "ground_state": {"method": "r²SCAN+rVV10", "program": "our DFT code", "energy_above_hull_meV_per_atom": 0, "magnetic_order": "none"}, "notes_on_the_results": {"notes": ["The basins leave out 3% of the cell, where the density is under 0.001 electrons per bohr³.", "The remaining notes are on the crystal's structure and ground state.", "Learned potentials relaxed some other structures of this formula and put them higher, and DFT didn't calculate them, so one may still be lower."]}, "run_times": {"this_property": ["Our DFT code, r²SCAN+rVV10 single point with Bader charges (10 atoms, 100 k-points): 22 s on 16 vCPUs (AMD EPYC)."]}}